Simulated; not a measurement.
{"material": "Ibam SiSe₂(010) on I-42d CdSnAs₂(100)", "family": "junctions of semiconductors and insulators", "design": {"substrate": "CdSnAs2", "film": "SiSe2", "fit": 1}, "method": "One abrupt interface between two stoichiometric slabs in vacuum, at 0 K, with the film strained to the substrate. Indices are on the axes of each space group's standard setting. Each crystal was relaxed beforehand in r²SCAN+rVV10 in VASP. The learned potential PET-MAD ranked its faces and endings, and with D3 chose the arrangement, and but for magnetic metals and some other magnets set the film's thinning and inner displacements and each slab's far face, which DFT holds as they are. r²SCAN+rVV10 in our DFT code (PAW, 480 eV, dipole correction) relaxed up to 6 Å on each side of the interface, and the same atoms of each slab alone, for up to three pairs of endings. The values are those of the pair with the highest work of separation less the cost of its two cuts, which is the potential's less what the bare slabs gain in DFT. Band edges are those of the unstrained bulk crystals in HSE06, plus any spin–orbit shift from r²SCAN in VASP, lined up by the atoms' potentials in each slab's middle, and followed to the interface along any field there.", "check_against_measurements": {"summary": "The valence offsets were compared with published measurements on 103 pairs, whatever face was measured, and the conduction offsets on 40, many of them derived from measured gaps. They were 0.91 and 0.93 eV off (root mean square). Half of the valence offsets were within 0.38 eV, but 19 missed by over 1 eV, and the worst by 3.9 eV. Sorted afterwards, those with a face that is said to be made neutral by a partly filled plane, or with a warning of a field, did no better than predicting no change, and those with a gap of over 6 eV were about 1.2 eV off. The work and the dipole are unchecked. About a fifth of the library was added after this comparison: most of its magnets, ordered alloys and semimetals, every crystal of over 24 atoms, and those with Pr, Nd or a noble gas.", "properties": {"valence offset": {"bar": "missed, with a mean error in a change of 0.92 eV, against a bar of 0.35 and 1.76 for predicting no change", "least_change_taken_as_resolved": "0.95 eV"}, "conduction offset": {"bar": "missed, with a mean error in a change of 0.70 eV, against a bar of 0.35 and 1.42 for predicting no change", "least_change_taken_as_resolved": "0.95 eV"}}}, "warnings": ["Nothing tests how far the two crystals would react in time, or whether this interface could be grown. Other faces, endings or oxygen contents can give very different values."], "caution": "Some of these results are doubtful; see the notes after them.", "substrate": {"formula": "CdSnAs2", "space_group": "I-42d", "lattice_lengths_A": [6.121, 6.121, 11.989], "face": "(100)", "cells_in_the_ending": 1, "outer_planes_before_relaxing": "As₂, Cd₂Sn₂ at 1.5 Å (the cut goes through a plane of As₄, and leaves it partly filled, with As₂)", "on_the_relaxed_bare_face": "each element's outermost atom lies at a depth of 0.0 Å for As, 1.6 Å for Sn and 1.8 Å for Cd", "hse06_gap_eV": 0.19, "r2scan_rvv10_gap_without_spin_orbit_coupling_eV": 0.05, "spin_orbit_coupling_included": true, "bare_ionisation_energy_eV": 4.97, "bare_electron_affinity_eV": 4.78}, "film": {"formula": "SiSe2", "space_group": "Ibam", "lattice_lengths_A": [6.008, 9.642, 5.851], "face": "(010)", "cells_in_the_ending": 1, "outer_planes_before_relaxing": "Se₂, Si₂ at 1.2 Å, Se₂ at 2.4 Å", "on_the_relaxed_bare_face": "each element's outermost atom lies at a depth of 0.0 Å for Se and 1.2 Å for Si", "note": "The lattice lengths are the unstrained crystal's, and the bare levels the strained film's.", "hse06_gap_eV": 2.66, "r2scan_rvv10_gap_without_spin_orbit_coupling_eV": 2.04, "spin_orbit_coupling_included": true, "bare_ionisation_energy_eV": 6.25, "bare_electron_affinity_eV": 3.59}, "fit": "2 cells of SiSe₂(010) on 1 of CdSnAs₂(100), with [100] along [010], in 73.4 Å² and 112 atoms; the film is strained by +2.5% and +1.9% in the plane and −1.8% along its normal", "values": {"valence_offset_eV": -1.5, "conduction_offset_eV": 0.96, "work_of_separation_J_per_m2": 0.24, "shortest_distance_across_A": 3.17, "interface_dipole_eV": -0.22, "alignment": "straddling (type I), with the lower conduction edge in CdSnAs₂ and the higher valence edge in CdSnAs₂"}, "standard_errors": {}, "definitions": {"valence_offset_eV": "The film's valence edge less the substrate's.", "conduction_offset_eV": "The film's conduction edge less the substrate's.", "work_of_separation_J_per_m2": "The energy to part the interface into two relaxed slabs, with the film still strained.", "shortest_distance_across_A": "The shortest distance between an atom of the substrate and one of the film.", "interface_dipole_eV": "How far joining raises the film's levels against the substrate's, from where a common vacuum level puts them."}, "search": ["the learned potential PET-MAD, with D3's dispersion, relaxed 32 placings, and has a work of separation of 0.27 J/m² for this one", "CdSnAs₂ ends, before relaxing and in one cell of its face, in As₂, Cd₂Sn₂ at 1.5 Å (the cut goes through a plane of As₄, and leaves it partly filled, with As₂)", "SiSe₂ ends, before relaxing and in one cell of its face, in Se₂, Si₂ at 1.2 Å, Se₂ at 2.4 Å"], "other_endings": [], "bonding": "shortest distance across 3.17 Å (Se–As, the film's atom first); contacts within 1.17 times their covalent radii and 0.7 Å of both atoms' shortest: none", "structure": {"cell_A": [[6.121, 0.0, 0.0], [0.0, 11.989, 0.0], [0.0, 0.0, 56.0]], "symbols": "As As Cd Cd Sn Sn As As As As Cd Cd Sn Sn As As As As Cd Cd Sn Sn As As As As Cd Cd Sn Sn As As As As Cd Cd Sn Sn As As As As Cd Cd Sn Sn As As As As Cd Cd Sn Sn As As As As Cd Cd Sn Sn As As Se Se Si Si Se Se Se Se Si Si Se Se Se Se Si Si Se Se Se Se Si Si Se Se Se Se Si Si Se Se Se Se Si Si Se Se Se Se Si Si Se Se Se Se Si Si Se Se", "substrate_atoms": 64, "positions_from_the_learned_potential_A": [[5.05, 0.55, 6.61], [0.71, 10.83, 6.74], [5.69, 2.39, 8.38], [3.65, 6.8, 8.6], [5.61, 8.91, 8.24], [2.97, 11.75, 8.2], [4.46, 10.51, 9.96], [1.38, 7.63, 9.62], [1.67, 1.54, 9.66], [4.61, 4.51, 9.61], [2.96, 8.92, 11.32], [0.07, 0.07, 11.22], [3.08, 3.05, 11.23], [0.05, 5.99, 11.19], [1.53, 4.5, 12.74], [4.56, 1.5, 12.76], [4.62, 7.49, 12.76], [1.53, 10.49, 12.79], [6.12, 3.0, 14.3], [3.06, 5.99, 14.3], [6.12, 8.99, 14.3], [3.06, 0.0, 14.3], [4.59, 10.49, 15.8], [1.5, 7.49, 15.83], [1.56, 1.5, 15.83], [4.59, 4.5, 15.85], [3.06, 8.99, 17.36], [6.12, 0.0, 17.36], [3.06, 3.0, 17.36], [6.12, 5.99, 17.36], [1.53, 4.5, 18.86], [4.56, 1.5, 18.89], [4.62, 7.49, 18.89], [1.53, 10.49, 18.91], [6.12, 3.0, 20.42], [3.06, 5.99, 20.42], [6.12, 8.99, 20.42], [3.06, 0.0, 20.42], [4.59, 10.49, 21.92], [1.5, 7.49, 21.95], [1.56, 1.5, 21.95], [4.59, 4.5, 21.97], [3.06, 8.99, 23.48], [6.12, 0.0, 23.48], [3.06, 3.0, 23.48], [6.12, 5.99, 23.48], [1.53, 4.5, 24.98], [4.56, 1.5, 25.01], [4.62, 7.49, 25.01], [1.53, 10.49, 25.03], [0.16, 2.86, 26.44], [2.99, 6.05, 26.56], [6.09, 9.06, 26.55], [3.04, 11.96, 26.59], [4.64, 10.58, 28.2], [1.37, 7.54, 28.09], [1.64, 1.54, 28.16], [4.71, 4.43, 27.75], [3.46, 8.5, 29.33], [5.59, 0.83, 29.5], [3.53, 2.86, 29.47], [0.03, 5.75, 29.48], [2.24, 4.82, 30.85], [4.07, 6.57, 31.0], [4.22, 0.89, 49.39], [1.73, 3.89, 49.38], [2.98, 5.39, 48.19], [2.97, 2.39, 48.19], [1.71, 0.89, 47.0], [4.25, 3.89, 47.0], [1.19, 3.91, 44.6], [4.76, 0.9, 44.6], [6.04, 2.4, 43.43], [6.04, 5.4, 43.41], [4.76, 3.89, 42.25], [1.19, 0.91, 42.24], [4.25, 0.92, 39.86], [1.7, 3.89, 39.87], [2.98, 5.4, 38.69], [2.98, 2.4, 38.68], [1.7, 0.9, 37.51], [4.25, 3.91, 37.5], [1.29, 3.82, 35.09], [4.74, 0.96, 35.09], [6.07, 2.39, 33.89], [0.03, 5.4, 33.99], [4.92, 3.95, 32.71], [0.98, 0.82, 32.53], [4.22, 6.89, 49.39], [1.73, 9.89, 49.38], [2.98, 11.38, 48.19], [2.97, 8.39, 48.19], [1.71, 6.89, 47.0], [4.25, 9.88, 47.0], [1.19, 9.91, 44.6], [4.76, 6.89, 44.6], [6.04, 8.4, 43.43], [6.04, 11.4, 43.41], [4.76, 9.89, 42.25], [1.19, 6.91, 42.24], [4.25, 6.91, 39.86], [1.7, 9.89, 39.87], [2.98, 11.39, 38.69], [2.98, 8.4, 38.68], [1.7, 6.89, 37.51], [4.25, 9.91, 37.5], [1.1, 9.99, 35.16], [4.8, 6.81, 35.21], [5.97, 8.4, 34.07], [5.91, 11.38, 33.92], [4.67, 9.81, 32.8], [1.27, 7.01, 32.94]], "relaxed_positions_A": [[5.05, 0.55, 6.61], [0.71, 10.83, 6.74], [5.69, 2.39, 8.38], [3.65, 6.8, 8.6], [5.61, 8.91, 8.24], [2.97, 11.75, 8.2], [4.46, 10.51, 9.96], [1.38, 7.63, 9.62], [1.67, 1.54, 9.66], [4.61, 4.51, 9.61], [2.96, 8.92, 11.32], [0.07, 0.07, 11.22], [3.08, 3.05, 11.23], [0.05, 5.99, 11.19], [1.53, 4.5, 12.74], [4.56, 1.5, 12.76], [4.62, 7.49, 12.76], [1.53, 10.49, 12.79], [6.12, 3.0, 14.3], [3.06, 5.99, 14.3], [6.12, 8.99, 14.3], [3.06, 0.0, 14.3], [4.59, 10.49, 15.8], [1.5, 7.49, 15.83], [1.56, 1.5, 15.83], [4.59, 4.5, 15.85], [3.06, 8.99, 17.36], [6.12, 0.0, 17.36], [3.06, 3.0, 17.36], [6.12, 5.99, 17.36], [1.53, 4.5, 18.86], [4.56, 1.5, 18.89], [4.62, 7.49, 18.89], [1.53, 10.49, 18.91], [6.12, 3.0, 20.42], [3.06, 5.99, 20.42], [6.12, 8.99, 20.42], [3.06, 0.0, 20.42], [4.59, 10.49, 21.92], [1.5, 7.49, 21.95], [1.56, 1.5, 21.95], [4.59, 4.5, 21.97], [3.06, 8.99, 23.48], [6.12, 0.0, 23.48], [3.06, 3.0, 23.48], [6.12, 5.99, 23.48], [1.53, 4.5, 24.98], [4.56, 1.5, 25.01], [4.62, 7.49, 25.01], [1.53, 10.49, 25.03], [0.17, 2.85, 26.45], [2.99, 6.05, 26.56], [6.08, 9.07, 26.54], [3.03, 11.96, 26.58], [4.62, 10.56, 28.2], [1.37, 7.55, 28.07], [1.64, 1.53, 28.17], [4.72, 4.44, 27.74], [3.45, 8.49, 29.33], [5.57, 0.82, 29.5], [3.54, 2.87, 29.46], [0.04, 5.76, 29.46], [2.26, 4.81, 30.87], [4.08, 6.57, 31.0], [4.23, 0.89, 49.37], [1.74, 3.89, 49.37], [2.98, 5.38, 48.17], [2.98, 2.39, 48.17], [1.71, 0.89, 46.98], [4.25, 3.88, 46.98], [1.2, 3.91, 44.58], [4.77, 0.89, 44.58], [6.04, 2.4, 43.41], [6.04, 5.4, 43.4], [4.77, 3.89, 42.23], [1.19, 0.91, 42.22], [4.26, 0.91, 39.85], [1.71, 3.89, 39.85], [2.98, 5.4, 38.68], [2.98, 2.4, 38.66], [1.71, 0.89, 37.49], [4.25, 3.91, 37.49], [1.29, 3.83, 35.09], [4.75, 0.96, 35.1], [6.08, 2.4, 33.89], [0.01, 5.41, 33.98], [4.91, 3.94, 32.71], [1.01, 0.82, 32.55], [4.23, 6.88, 49.37], [1.74, 9.88, 49.37], [2.98, 11.38, 48.17], [2.98, 8.38, 48.17], [1.71, 6.88, 46.98], [4.25, 9.88, 46.98], [1.2, 9.9, 44.58], [4.77, 6.89, 44.58], [6.04, 8.39, 43.41], [6.04, 11.39, 43.4], [4.77, 9.88, 42.23], [1.19, 6.9, 42.22], [4.26, 6.9, 39.85], [1.71, 9.88, 39.85], [2.98, 11.39, 38.68], [2.98, 8.39, 38.66], [1.71, 6.89, 37.49], [4.25, 9.9, 37.49], [1.1, 9.98, 35.17], [4.79, 6.82, 35.22], [5.97, 8.4, 34.06], [5.93, 11.38, 33.91], [4.67, 9.83, 32.8], [1.26, 7.01, 32.93]], "largest_force_eV_per_A": 0.014}, "notes_on_the_results": {"known_limit": "Our DFT code often warns that a k-mesh, which is shifted off Γ, lacks the crystal's symmetry. For 107 bulk crystals with that warning, the HSE06 gaps were within 0.1 eV of VASP's. Its effect on the slabs is untested. ", "warnings": ["CdSnAs₂'s bare levels, and so the dipole, are those of its partly filled plane, and may be far from a real surface's. So may the line-up, where the crystals hardly bond.", "r²SCAN inverts CdSnAs₂'s bands, at least with spin–orbit coupling, so its shifts are those of its p and s levels at Γ, which were told apart once beforehand. Its edges are less sure for that."]}, "run_times": ["structure search with the learned potential PET-MAD and D3 (112 atoms): 362 s on 16 vCPUs (AMD EPYC).", "r²SCAN+rVV10 potentials and edges of a bulk crystal in our DFT code, 2 runs (6 to 8 atoms): 6 to 7 s each on 16 vCPUs (AMD EPYC).", "HSE06 band edges of a bulk crystal in our DFT code, 2 runs (6 to 8 atoms): 11 to 13 s each on 16 vCPUs (AMD EPYC).", "r²SCAN+rVV10 relaxation of a slab in our DFT code, 3 runs (48 to 112 atoms): 129 to 342 s each on 16 vCPUs (Intel Xeon).", "r²SCAN+rVV10 single point of a slab in our DFT code, 3 runs (48 to 112 atoms): 34 to 183 s each on 16 vCPUs (Intel Xeon)."]}